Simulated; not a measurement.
{"formula": "Sr2InS4", "space_group": "P-1", "property": "Bader charges", "method": {"name": "r²SCAN+rVV10, with Bader's analysis of the density", "program": "our DFT code", "known_error": "In our tests on over 100 crystals, our DFT code's and VASP's mean charges of an element differed by 0.01 e in the median, and by about 0.3 e at most, in perchlorates, where our DFT code's match a calculation with all the electrons."}, "notes": ["Sites are numbered by element in the order of the structure's list, and are given only where an element's atoms differ by 0.05 e or more.", "A Bader charge is not an oxidation state: in a salt it's usually smaller, and in an alloy it also counts how the atoms share the space.", "Our own script averages the atoms' charges, and gives any maximum of the density on a bond between two like atoms of a non-metal or metalloid to those atoms.", "The remaining notes are on the crystal's structure and ground state.", "The gap in r²SCAN+rVV10 is typically 20 to 30% too narrow, by our tests."], "values": {"mean_charges_e": {"Sr": 1.55, "In": 1.3, "S": -1.1}, "charges_of_unlike_sites_e": {"S1": -0.76, "S2": -1.19, "S3": -1.24, "S4": -1.24, "S5": -1.1, "S6": -1.34, "S7": -1.18, "S8": -0.77}, "mean_basin_volumes_Å3": {"Sr": 18.9, "In": 17.6, "S": 30.1}}, "structure": {"cell": {"a": 5.931, "b": 9.627, "c": 12.703, "alpha": 104.1, "beta": 90.37, "gamma": 90.69}, "sites": [["Sr", "2i", 0.2405, 0.0827, 0.3755], ["Sr", "2i", 0.2527, 0.6223, 0.4789], ["Sr", "2i", 0.2561, 0.4252, 0.108], ["Sr", "2i", 0.2593, 0.884, 0.8438], ["In", "2i", 0.1689, 0.8043, 0.1067], ["In", "2i", 0.3148, 0.2115, 0.6975], ["S", "2i", 0.072, 0.3571, 0.3105], ["S", "2i", 0.2423, 0.3339, 0.5587], ["S", "2i", 0.2441, 0.0532, 0.1157], ["S", "2i", 0.2458, 0.6199, 0.9445], ["S", "2i", 0.2532, 0.2109, 0.8871], ["S", "2i", 0.2595, 0.9508, 0.6078], ["S", "2i", 0.2593, 0.7444, 0.2806], ["S", "2i", 0.4279, 0.3566, 0.3103]], "relaxed_in": "r²SCAN+rVV10", "starting_structure": "a guess, made by putting other elements into another crystal's structure, and relaxing or resizing it with learned potentials"}, "ground_state": {"method": "r²SCAN+rVV10", "program": "our DFT code", "energy_above_hull_meV_per_atom": 34, "magnetic_order": "none"}, "run_times": {"this_property": ["Our DFT code, r²SCAN+rVV10 single point with Bader charges (28 atoms, 64 k-points): 34 s on 16 vCPUs (AMD EPYC)."]}}